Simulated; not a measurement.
{"formula": "La3AuAl3", "space_group": "C2/m", "property": "Bader charges", "method": {"name": "r²SCAN, with Bader's analysis of the density", "program": "our DFT code", "known_error": "In our tests on over 100 crystals, our DFT code's and VASP's mean charges of an element differed by 0.01 e in the median, and by about 0.3 e at most, in perchlorates, where our DFT code's match a calculation with all the electrons."}, "notes": ["Sites are numbered by element in the order of the structure's list, and are given only where an element's atoms differ by 0.05 e or more.", "A Bader charge is not an oxidation state: in a salt it's usually smaller, and in an alloy it also counts how the atoms share the space.", "Our own script averages the atoms' charges, and gives any maximum of the density on a bond between two like atoms of a non-metal or metalloid to those atoms.", "Electrons between the atoms, as in an electride, count as an atom's unless the density has a maximum there.", "The values leave out spin–orbit coupling."], "structure": {"cell": {"a": 11.209, "b": 4.71, "c": 15.424, "beta": 112.26}, "sites": [["La", "4i", 0.039, 0, 0.3805], ["La", "4i", 0.1043, 0, 0.9237], ["La", "4i", 0.2494, 0, 0.2341], ["Au", "4i", 0.2453, 0, 0.6047], ["Al", "4i", 0.3656, 0, 0.4642], ["Al", "4i", 0.3975, 0, 0.9213], ["Al", "4i", 0.4536, 0, 0.7678]], "relaxed_in": "r²SCAN", "starting_structure": "a guess, made by putting other elements into a known structure and scaling its cell"}, "values": {"mean_charges_e": {"La": 1.26, "Au": -2.22, "Al": -0.52}, "charges_of_unlike_sites_e": {"La1": 1.38, "La2": 1.17, "La3": 1.24, "Al1": 0.39, "Al2": -1.21, "Al3": -0.76}, "mean_basin_volumes_Å3": {"La": 26.2, "Au": 33.0, "Al": 25.5}}, "ground_state": {"method": "r²SCAN", "program": "our DFT code", "energy_above_hull_meV_per_atom": 60, "magnetic_order": "none"}, "run_times": {"this_property": ["Our DFT code, r²SCAN single point with Bader charges (14 atoms, 288 k-points): 22 s on 16 vCPUs (AMD EPYC)."]}}